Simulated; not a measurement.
{"material": "F-43m InAs(100) on I4/mmm BaO₂(001)", "family": "junctions of semiconductors and insulators", "design": {"substrate": "BaO2", "film": "InAs", "fit": 1}, "method": "One abrupt interface between two stoichiometric slabs in vacuum, at 0 K, with the film strained to the substrate. Indices are on the axes of each space group's standard setting. Each crystal was relaxed beforehand in r²SCAN+rVV10 in VASP. The learned potential PET-MAD ranked its faces and endings, and with D3 chose the arrangement, and but for magnetic metals and some other magnets set the film's thinning and inner displacements and each slab's far face, which DFT holds as they are. r²SCAN+rVV10 in our DFT code (PAW, 480 eV, dipole correction) relaxed up to 6 Å on each side of the interface, and the same atoms of each slab alone, for up to three pairs of endings. The values are those of the pair with the highest work of separation less the cost of its two cuts, which is the potential's less what the bare slabs gain in DFT. Band edges are those of the unstrained bulk crystals in HSE06, plus any spin–orbit shift from r²SCAN in VASP, lined up by the atoms' potentials in each slab's middle, and followed to the interface along any field there.", "check_against_measurements": {"summary": "The valence offsets were compared with published measurements on 103 pairs, whatever face was measured, and the conduction offsets on 40, many of them derived from measured gaps. They were 0.91 and 0.93 eV off (root mean square). Half of the valence offsets were within 0.38 eV, but 19 missed by over 1 eV, and the worst by 3.9 eV. Sorted afterwards, those with a face that is said to be made neutral by a partly filled plane, or with a warning of a field, did no better than predicting no change, and those with a gap of over 6 eV were about 1.2 eV off. The work and the dipole are unchecked. About a fifth of the library was added after this comparison: most of its magnets, ordered alloys and semimetals, every crystal of over 24 atoms, and those with Pr, Nd or a noble gas.", "properties": {"valence offset": {"bar": "missed, with a mean error in a change of 0.92 eV, against a bar of 0.35 and 1.76 for predicting no change", "least_change_taken_as_resolved": "0.95 eV"}, "conduction offset": {"bar": "missed, with a mean error in a change of 0.70 eV, against a bar of 0.35 and 1.42 for predicting no change", "least_change_taken_as_resolved": "0.95 eV"}}}, "known_limit": "Our DFT code often warns that a k-mesh, which is shifted off Γ, lacks the crystal's symmetry. For 107 bulk crystals with that warning, the HSE06 gaps were within 0.1 eV of VASP's. Its effect on the slabs is untested.", "warnings": ["Nothing tests how far the two crystals would react in time, or whether this interface could be grown. Other faces, endings or oxygen contents can give very different values."], "caution": "Some of these results are doubtful; see the notes after them.", "substrate": {"formula": "BaO2", "space_group": "I4/mmm", "lattice_lengths_A": [3.79, 3.79, 6.813], "face": "(001)", "cells_in_the_ending": 1, "outer_planes_before_relaxing": "O, Ba at 0.7 Å, O at 1.5 Å", "on_the_relaxed_bare_face": "each element's outermost atom lies at a depth of 0.0 Å for O and 0.8 Å for Ba", "hse06_gap_eV": 3.86, "r2scan_rvv10_gap_without_spin_orbit_coupling_eV": 2.68, "spin_orbit_coupling_included": true, "bare_ionisation_energy_eV": 5.54, "bare_electron_affinity_eV": 1.68}, "film": {"formula": "InAs", "space_group": "F-43m", "lattice_lengths_A": [6.088, 6.088, 6.088], "face": "(100)", "cells_in_the_ending": 2, "outer_planes_before_relaxing": "In, As₂ at 1.5 Å", "on_the_relaxed_bare_face": "each element's outermost atom lies at a depth of 0.0 Å for In and 0.2 Å for As", "note": "The lattice lengths are the unstrained crystal's, and the bare levels the strained film's.", "hse06_gap_eV": 0.29, "r2scan_rvv10_gap_without_spin_orbit_coupling_eV": 0.12, "spin_orbit_coupling_included": true, "bare_ionisation_energy_eV": 4.72, "bare_electron_affinity_eV": 4.43}, "fit": "4 cells of InAs(100) on 5 of BaO₂(001), with [01-1] along [120], in 71.8 Å² and 154 atoms; the film is strained by −1.6% and −1.6% in the plane and +2.0% along its normal", "values": {"valence_offset_eV": 1.97, "conduction_offset_eV": -1.59, "work_of_separation_J_per_m2": 0.47, "shortest_distance_across_A": 2.43, "interface_dipole_eV": 1.15, "alignment": "straddling (type I), with the lower conduction edge in InAs and the higher valence edge in InAs"}, "standard_errors": {}, "definitions": {"valence_offset_eV": "The film's valence edge less the substrate's.", "conduction_offset_eV": "The film's conduction edge less the substrate's.", "work_of_separation_J_per_m2": "The energy to part the interface into two relaxed slabs, with the film still strained.", "shortest_distance_across_A": "The shortest distance between an atom of the substrate and one of the film.", "interface_dipole_eV": "How far joining raises the film's levels against the substrate's, from where a common vacuum level puts them."}, "search": ["the learned potential PET-MAD, with D3's dispersion, relaxed 32 placings of 2 pairs of endings, and has a work of separation of 0.43 J/m² for this one", "BaO₂ ends, before relaxing and in one cell of its face, in O, Ba at 0.7 Å, O at 1.5 Å", "InAs(100) is made neutral by a partly filled outer plane, and ends, before relaxing and in 2 cells of its face, in In, As₂ at 1.5 Å"], "other_endings": ["in the same DFT with InAs ending in As, In₂ at 1.5 Å, which ranks 0.58 J/m² behind: valence offset +0.19 eV, conduction offset −3.38 eV, dipole +0.53 eV and work of separation 0.26 J/m², with a bare ionisation energy of 5.89 eV for InAs and As–O nearest across (its joined cell's furthest atom, of As, moved 0.66 Å; less sure, for charge in r²SCAN's own bands)"], "bonding": "shortest distance across 2.43 Å (In–O, the film's atom first); contacts within 1.17 times their covalent radii and 0.7 Å of both atoms' shortest: In–O 1.4 per nm² at 2.43 Å, As–Ba 2.8 per nm² at 3.61–3.62 Å", "structure": {"cell_A": [[3.79, 7.581, 0.0], [-7.581, 3.79, 0.0], [0.0, 0.0, 57.6]], "symbols": "O Ba O O Ba O O Ba O O Ba O O Ba O O Ba O O Ba O O Ba O O Ba O O Ba O O Ba O O Ba O O Ba O O Ba O O Ba O O Ba O O Ba O O Ba O O Ba O O Ba O O Ba O O Ba O O Ba O O Ba O O Ba O O Ba O O Ba O O Ba O O Ba O O Ba O In As As In In As As In In As As In In As As In In As As In In As As In In As As In In As As In In As As In In As As In In As As In In As As In In As As In In As As In In As As In In As As In", "substrate_atoms": 90, "positions_from_the_learned_potential_A": [[-0.0, 7.57, 7.19], [-1.9, 5.67, 7.95], [-3.8, 3.78, 8.68], [-1.9, 5.69, 10.58], [-3.79, 3.78, 11.33], [-1.9, 5.69, 12.06], [-0.0, 7.58, 13.98], [-1.9, 5.69, 14.72], [-3.79, 3.79, 15.47], [-1.9, 5.69, 17.39], [-3.79, 3.79, 18.13], [-1.9, 5.69, 18.88], [-0.0, 7.58, 20.79], [-1.89, 5.69, 21.54], [-3.79, 3.79, 22.28], [-1.73, 5.65, 24.32], [-3.79, 3.79, 24.94], [-1.9, 5.7, 25.83], [-3.79, 3.78, 7.19], [-1.9, 9.46, 7.95], [-3.8, 7.57, 8.68], [-1.9, 9.48, 10.58], [-3.79, 7.57, 11.33], [-1.9, 9.48, 12.06], [-3.79, 3.79, 13.98], [-1.9, 9.48, 14.72], [-3.79, 7.58, 15.47], [-1.9, 9.48, 17.39], [-3.79, 7.58, 18.13], [-1.9, 9.48, 18.88], [-3.79, 3.79, 20.79], [-1.91, 9.47, 21.54], [-3.77, 7.57, 22.28], [-2.06, 9.52, 24.32], [-3.84, 7.54, 25.04], [-1.88, 9.49, 25.83], [-3.79, 7.57, 7.19], [-5.69, 5.67, 7.95], [3.78, 7.57, 8.68], [-5.69, 5.69, 10.58], [3.79, 7.57, 11.33], [-5.69, 5.69, 12.06], [-3.79, 7.58, 13.98], [-5.69, 5.69, 14.72], [-7.58, 3.79, 15.47], [-5.69, 5.69, 17.39], [0.0, 0.0, 18.13], [-5.69, 5.69, 18.88], [-3.79, 7.58, 20.79], [-5.67, 5.68, 21.51], [-7.57, 3.8, 22.27], [-5.63, 5.65, 24.13], [-0.11, 0.06, 24.83], [-5.69, 5.59, 25.62], [-3.79, 11.36, 7.19], [1.89, 5.67, 7.95], [-0.01, 3.78, 8.68], [1.89, 5.69, 10.58], [-0.0, 3.78, 11.33], [1.9, 5.69, 12.06], [3.79, 7.58, 13.98], [1.9, 5.69, 14.72], [0.0, 3.79, 15.47], [1.9, 5.69, 17.39], [0.0, 3.79, 18.13], [1.9, 5.69, 18.88], [3.79, 7.58, 20.79], [1.9, 5.68, 21.52], [0.0, 3.78, 22.27], [1.89, 5.7, 24.1], [0.11, 3.73, 24.84], [1.89, 5.7, 25.59], [-0.0, 3.78, 7.19], [-1.9, 1.88, 7.95], [-0.01, 7.57, 8.68], [-1.9, 1.9, 10.58], [-0.0, 7.57, 11.33], [-1.9, 1.9, 12.06], [-0.0, 3.79, 13.98], [-1.9, 1.9, 14.72], [0.0, 7.58, 15.47], [-1.9, 1.9, 17.39], [0.0, 7.58, 18.13], [-1.9, 1.9, 18.88], [-0.0, 3.79, 20.79], [-1.91, 1.89, 21.5], [-0.02, 7.59, 22.28], [-1.94, 1.95, 24.11], [0.06, 7.62, 25.02], [-1.88, 1.99, 25.6], [-4.71, 6.71, 50.41], [-3.59, 8.93, 50.27], [-5.83, 4.48, 50.26], [-3.77, 3.86, 48.64], [0.02, 1.96, 48.64], [2.86, 7.65, 47.07], [-0.91, 9.54, 47.07], [-4.71, 6.7, 45.53], [-2.81, 10.49, 45.53], [-3.76, 8.6, 43.98], [-5.66, 4.81, 43.98], [1.92, 5.76, 42.42], [0.03, 1.97, 42.42], [2.87, 7.65, 40.87], [-0.92, 9.55, 40.87], [-4.71, 6.7, 39.32], [-2.81, 10.49, 39.32], [-3.76, 8.6, 37.77], [-5.66, 4.81, 37.77], [1.92, 5.76, 36.22], [-1.87, 7.65, 36.22], [2.87, 7.65, 34.66], [-0.92, 9.55, 34.66], [-4.71, 6.7, 33.11], [-2.81, 10.49, 33.11], [-3.81, 8.63, 31.58], [-5.72, 4.83, 31.57], [-3.76, 3.87, 30.13], [0.02, 1.95, 29.89], [2.78, 7.67, 28.26], [-0.34, 9.28, 28.58], [-2.56, 10.27, 27.97], [0.98, 8.6, 50.41], [-1.7, 3.25, 50.27], [-0.14, 6.38, 50.26], [1.92, 5.75, 48.64], [-1.87, 7.65, 48.64], [-2.82, 5.76, 47.07], [0.98, 3.85, 47.07], [0.98, 8.6, 45.53], [-0.92, 4.81, 45.53], [-1.87, 2.91, 43.98], [0.03, 6.7, 43.98], [-3.76, 3.86, 42.42], [-1.87, 7.65, 42.42], [-2.81, 5.76, 40.87], [0.98, 3.86, 40.87], [0.98, 8.6, 39.32], [-0.92, 4.81, 39.32], [-1.87, 2.91, 37.77], [0.03, 6.7, 37.77], [-3.76, 3.86, 36.22], [0.03, 1.97, 36.22], [-2.81, 5.76, 34.66], [0.98, 3.86, 34.66], [0.98, 8.6, 33.11], [-0.92, 4.81, 33.11], [-1.81, 2.9, 31.57], [0.09, 6.66, 31.58], [1.93, 5.74, 29.9], [-1.85, 7.66, 30.14], [-3.37, 6.05, 28.59], [1.06, 3.81, 28.27], [-1.18, 5.0, 27.98]], "relaxed_positions_A": [[-0.0, 7.57, 7.19], [-1.9, 5.67, 7.95], [-3.8, 3.78, 8.68], [-1.9, 5.69, 10.58], [-3.79, 3.78, 11.33], [-1.9, 5.69, 12.06], [0.0, 7.58, 13.98], [-1.9, 5.69, 14.72], [-3.79, 3.79, 15.47], [-1.9, 5.69, 17.39], [-3.79, 3.79, 18.13], [-1.9, 5.69, 18.88], [0.0, 7.58, 20.79], [-1.89, 5.69, 21.55], [-3.79, 3.79, 22.27], [-1.74, 5.66, 24.3], [-3.79, 3.79, 24.95], [-1.87, 5.68, 25.8], [-3.79, 3.78, 7.19], [-1.9, 9.46, 7.95], [-3.8, 7.57, 8.68], [-1.9, 9.48, 10.58], [-3.79, 7.57, 11.33], [-1.9, 9.48, 12.06], [-3.79, 3.79, 13.98], [-1.9, 9.48, 14.72], [-3.79, 7.58, 15.47], [-1.9, 9.48, 17.39], [-3.79, 7.58, 18.13], [-1.9, 9.48, 18.88], [-3.79, 3.79, 20.79], [-1.9, 9.47, 21.55], [-3.77, 7.57, 22.28], [-2.05, 9.5, 24.3], [-3.84, 7.55, 25.04], [-1.91, 9.5, 25.8], [-3.79, 7.57, 7.19], [-5.69, 5.67, 7.95], [3.78, 7.57, 8.68], [-5.69, 5.69, 10.58], [3.79, 7.57, 11.33], [-5.69, 5.69, 12.06], [-3.79, 7.58, 13.98], [-5.69, 5.69, 14.72], [-7.58, 3.79, 15.47], [-5.69, 5.69, 17.39], [0.0, 0.0, 18.13], [-5.69, 5.69, 18.88], [-3.79, 7.58, 20.79], [-5.67, 5.68, 21.51], [-7.58, 3.8, 22.27], [-5.63, 5.64, 24.14], [-0.1, 0.06, 24.84], [-5.69, 5.6, 25.63], [-3.79, 11.36, 7.19], [1.89, 5.67, 7.95], [-0.01, 3.78, 8.68], [1.89, 5.69, 10.58], [-0.0, 3.78, 11.33], [1.9, 5.69, 12.06], [3.79, 7.58, 13.98], [1.9, 5.69, 14.72], [0.0, 3.79, 15.47], [1.9, 5.69, 17.39], [0.0, 3.79, 18.13], [1.9, 5.69, 18.88], [3.79, 7.58, 20.79], [1.9, 5.69, 21.53], [0.0, 3.78, 22.27], [1.9, 5.69, 24.13], [0.1, 3.73, 24.84], [1.89, 5.69, 25.62], [-0.0, 3.78, 7.19], [-1.9, 1.88, 7.95], [-0.01, 7.57, 8.68], [-1.9, 1.9, 10.58], [-0.0, 7.57, 11.33], [-1.9, 1.9, 12.06], [0.0, 3.79, 13.98], [-1.9, 1.9, 14.72], [0.0, 7.58, 15.47], [-1.9, 1.9, 17.39], [0.0, 7.58, 18.13], [-1.9, 1.9, 18.88], [0.0, 3.79, 20.79], [-1.91, 1.9, 21.51], [-0.02, 7.6, 22.28], [-1.94, 1.95, 24.13], [0.05, 7.63, 25.01], [-1.89, 1.98, 25.62], [-4.71, 6.7, 50.46], [-3.59, 8.93, 50.31], [-5.82, 4.47, 50.31], [-3.77, 3.85, 48.69], [0.02, 1.96, 48.68], [2.86, 7.64, 47.12], [-0.91, 9.53, 47.12], [-4.71, 6.7, 45.58], [-2.81, 10.49, 45.58], [-3.76, 8.59, 44.02], [-5.66, 4.8, 44.02], [1.92, 5.75, 42.47], [0.03, 1.96, 42.47], [2.87, 7.64, 40.92], [-0.92, 9.54, 40.92], [-4.71, 6.7, 39.37], [-2.81, 10.49, 39.37], [-3.76, 8.59, 37.82], [-5.66, 4.8, 37.82], [1.92, 5.75, 36.26], [-1.87, 7.64, 36.26], [2.87, 7.64, 34.71], [-0.92, 9.54, 34.71], [-4.71, 6.7, 33.16], [-2.81, 10.49, 33.16], [-3.8, 8.62, 31.62], [-5.71, 4.81, 31.61], [-3.76, 3.86, 30.13], [0.03, 1.95, 29.95], [2.71, 7.71, 28.31], [-0.39, 9.28, 28.55], [-2.62, 10.31, 27.99], [0.98, 8.59, 50.46], [-1.7, 3.24, 50.31], [-0.14, 6.37, 50.31], [1.92, 5.75, 48.69], [-1.87, 7.64, 48.68], [-2.82, 5.75, 47.12], [0.98, 3.85, 47.12], [0.98, 8.59, 45.58], [-0.92, 4.8, 45.58], [-1.87, 2.91, 44.02], [0.03, 6.7, 44.02], [-3.76, 3.85, 42.47], [-1.87, 7.64, 42.47], [-2.81, 5.75, 40.92], [0.98, 3.85, 40.92], [0.98, 8.59, 39.37], [-0.92, 4.8, 39.37], [-1.87, 2.91, 37.82], [0.03, 6.7, 37.82], [-3.76, 3.85, 36.26], [0.03, 1.96, 36.26], [-2.81, 5.75, 34.71], [0.98, 3.85, 34.71], [0.98, 8.59, 33.16], [-0.92, 4.8, 33.16], [-1.82, 2.9, 31.61], [0.07, 6.66, 31.62], [1.92, 5.74, 29.96], [-1.86, 7.65, 30.14], [-3.33, 6.02, 28.55], [1.13, 3.77, 28.31], [-1.12, 4.96, 27.99]], "largest_force_eV_per_A": 0.065}, "notes_on_the_results": {"warnings": ["InAs's bare levels, and so the dipole, are those of its partly filled plane, and may be far from a real surface's. So may the line-up, where the crystals hardly bond.", "r²SCAN all but closes InAs's gap, so its edges are less sure.", "Alone, the slab of InAs has rearranged, moving an atom of In by 1.2 Å, much as in the joined cell. Its bare levels are that slab's, and the work is measured against it."]}, "run_times": ["structure search with the learned potential PET-MAD and D3 (154 atoms): 328 s on 16 vCPUs (AMD EPYC).", "r²SCAN+rVV10 potentials and edges of a bulk crystal in our DFT code, 2 runs (2 to 3 atoms): 4 s each on 16 vCPUs (AMD EPYC, Intel Xeon).", "HSE06 band edges of a bulk crystal in our DFT code, 2 runs (2 to 3 atoms): 6 to 8 s each on 16 vCPUs (AMD EPYC).", "r²SCAN+rVV10 relaxation of a slab in our DFT code, 5 runs (64 to 154 atoms): 34 to 734 s each on 16 vCPUs (AMD EPYC, Intel Xeon).", "r²SCAN+rVV10 single point of a slab in our DFT code, 5 runs (64 to 154 atoms): 50 to 684 s each on 16 vCPUs (AMD EPYC)."]}